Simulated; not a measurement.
{"series": "Thermal ALD on Ni(111) with O3 and then H2", "what_changes": "the metal's precursor", "about": "These values are gathered from the members' own records, and the series may have further members that aren't given here. A pair of members is compared in the methods that have both. The methods disagree on it if two put it in opposite orders, each by more than any stated margin, and it's otherwise too close to tell if one is within that margin. Signs are counted likewise. A percentage is null where the mean size is within the margin. Agreement between methods doesn't show that they're right.", "quantities": [{"quantity": "the lowest temperature at which the film grows, limited or not, in K", "methods_and_checks": ["Our own mean-field simulations of thermal ALD on one face of the film, every 25 °C from 50 to 650 °C, with rate constants from plane-wave DFT: rev-vdW-DF2's structures and vibrations, and each functional's single points. Doses are 10 Pa of the precursor for 2 s and 100 Pa of each co-reactant for 10 s. optB88-vdW is close kin to rev-vdW-DF2, and RPBE has no dispersion, which can give a molecule a false barrier to landing. The model has only the film's own surface and buries free carbon only where a quantity says so, so it can miss the decomposition that ends a real window. It assumes that by-products never return, so that an uphill cycle can run, that a dose of Si or B limits itself, and that just one layer of a compound film can react in a cycle, and mixes freely. It also assumes that H and a co-reactant's own species don't crowd the precursor's, though in DFT's layers they do. Many windows rest on that, so a note gives rev-vdW-DF2's value with shared crowding where it differs. Each cycle has its own list of steps, whose choice can change a carbon-bearing precursor's growth hundreds of times, and decide whether there is any. A full layer can jam, since a step's products need their whole size in it, which can give a false lack of growth. Growth can be very sensitive to those sizes: making one residue 7% smaller cut one cycle's a hundredfold, and giving fragments that differ only in H their own sizes, in place of one, moved some onsets by over 200 K, in several functionals alike. Growth counts as the film's where it's near its composition, the precursor doesn't go on depositing with its residues, and no one foreign solid stays favoured, with over one atom a nm² of its foreign elements on the face, through all the doses (in unlimited growth, the precursor's) of the last cycle, or of most of the last ones where they swing. One usually is after some dose, so a real film may be impure. Growth doesn't count as self-limited where a longer dose of the precursor, or of a co-reactant with Al or Zn, was found to raise the deposit steeply, to several layers. All four functionals put every checked deposition from a halide, a carbonyl or RuO4 too far uphill, by about half of its enthalpy's mean size, so a lack of growth, or etching, may be false even where they agree. This model missed our pass mark against published processes (70% of each outcome right, and temperatures within 50 K, better than guessing their median and 75% in order). So did an earlier version, whose cases guided its changes. It ran at its own doses, on flat faces, and is fitted to no case, but wasn't built blind to any. Growth counted, self-limited or not, at any temperature that the paper tried, unless one foreign solid stayed favoured. The figures are rev-vdW-DF2's. Its new cases are too few for a pass. Of 6 processes that grew the metal, it grew it in 3, but all of those are just old cases with one more dose. In 6 that grew an oxide or a nitride, it grew no metal, but nothing else either. For 7 precursors, its temperatures of decomposition were a mean 219 K from the published ones (42% of the absolute temperature; +162 K with its sign), or 120 K (23%; +40 K) if their carbon can become graphite, against 85 K for guessing their median. Many of the published ones are only upper bounds, and one is disputed. On the old cases, which are no test of the changes, it grew the metal in 19 of the 24 that did (RPBE in 4, and rev-vdW-DF2 in 2 if every adsorbate crowds every other), and wrongly in 3 of the 11 that didn't. It was off by 78 K (16%; +58 K) in 18 lowest reported temperatures of growth, against 47 K for guessing, and by 267 K (50%; +255 K) in 8 of decomposition, or 126 K (24%; +37 K) with graphite, against 86 K. Temperatures outside 50 to 650 °C count as those ends, and without graphite 9 of the 15 precursors didn't decompose below 650 °C. Most of the processes that grew the metal burn the ligands of Ru, Rh or Ir, and none confirms the model's growth from a chloride, or of a silicide or an aluminide. The model also missed our pass mark on published processes for Co, Cu, Ni, Pt, W and four nitrides, with no silicide or aluminide among them. They were listed beforehand, but the model was then changed after runs on closely related cycles, and a few weren't calculated. In rev-vdW-DF2 it grew the metal in 13 of 15 that did (7 if every adsorbate crowds every other, and 4 in RPBE), though two of those were only a Cu precursor's own decomposition. The count stayed at 13 until more of nitrogen's steps were added, which made it 14, but that came after these results had been seen, so the gain is no test. It grew the metal in just 2 of 12 more that had been set aside as poorer tests. It grew a conducting nitride in 2 of 10 that did, and only from 450 °C. Of 28 that gave an oxide, another nitride or nothing, it wrongly grew the conductor in 11 (4 with that crowding), and nothing in 14. With O₂ or O₃ as the only co-reactant, all 12 processes of Co, Cu, Ni and W really gave oxides, but it gave the metal in 7. It was off by a mean 122 K (23% of the absolute temperature; +89 K with its sign) in 11 lowest reported temperatures of growth, most of all on the nitrides, against 79 K for guessing their median. In 11 temperatures of decomposition, many only bounds and none on Cu or Ni, it was off by 264 K (51%; +264 K), or 135 K (26%; +84 K) with graphite, against 66 K. Those figures count as 650 °C the 2 that didn't grow below that, and the 7 that didn't decompose (1 with graphite)."], "members": [{"member": "Ni(CH2CHCH2)2", "note": "None up to 923 K in RPBE. With shared crowding, 423 K. The cycles already deposit from 348 K in r²SCAN+rVV10 (solid NiO), and only the favouring of that solid keeps this from counting. How much of it would form wasn't calculated. At 175 °C rev-vdW-DF2 favours solid C after Ni(CH2CHCH2)2, by 1.19 eV an atom; and NiO after O3, by 0.52 eV an atom. The model keeps such atoms on top, for another dose to remove, so a real film may be less pure, or that solid. With no Hubbard U, rev-vdW-DF2 forms NiO from its elements with a static energy of -1.50 eV, 40% less in size than r²SCAN+rVV10's -2.51, so it may miss an oxide. The precursor's carbon has no sink in the model's main runs, so any that stays shuts the face, and limits the growth by assumption. A lack of deposition by the precursor alone, or a window's upper end, is therefore no sign that it's stable. In the other limit, if its carbon can also become graphite with no barrier, which may be too easy, the precursor alone first goes on depositing at 150 °C in rev-vdW-DF2. Only bare C atoms and chains become graphite, so any other fragments can jam the face, and delay that by over 100 K. NiO leaves as fast as its vapour pressure in the model allows at 550 to 650 °C in RPBE. That rate is an upper bound, and the pressure can be several powers of ten off, so any etching, onset or end of growth there is unsure.", "rev-vdW-DF2": 348.0, "r²SCAN+rVV10": 373.0, "optB88-vdW": 373.0}, {"member": "Ni(CH2CHCH2)Cp", "note": "None up to 923 K in RPBE. With shared crowding, 548 K. The cycles already deposit from 348 K in rev-vdW-DF2 (solid C), 348 K in r²SCAN+rVV10 (solid C) and 373 K in optB88-vdW (solid C), and only the favouring of that solid keeps this from counting. How much of it would form wasn't calculated. At 300 °C rev-vdW-DF2 favours solid C after Ni(CH2CHCH2)Cp, by 0.96 eV an atom; and NiO after O3, by 0.45 eV an atom. The model keeps such atoms on top, for another dose to remove, so a real film may be less pure, or that solid. With no Hubbard U, rev-vdW-DF2 forms NiO from its elements with a static energy of -1.50 eV, 40% less in size than r²SCAN+rVV10's -2.51, so it may miss an oxide. The precursor's carbon has no sink in the model's main runs, so any that stays shuts the face, and limits the growth by assumption. A lack of deposition by the precursor alone, or a window's upper end, is therefore no sign that it's stable. In the other limit, if its carbon can also become graphite with no barrier, which may be too easy, the precursor alone first goes on depositing at 300 °C in rev-vdW-DF2. Only bare C atoms and chains become graphite, so any other fragments can jam the face, and delay that by over 100 K. NiO leaves as fast as its vapour pressure in the model allows at 550 to 650 °C in RPBE. That rate is an upper bound, and the pressure can be several powers of ten off, so any etching, onset or end of growth there is unsure.", "rev-vdW-DF2": 398.0, "r²SCAN+rVV10": 373.0, "optB88-vdW": 498.0}, {"member": "Ni(CO)4", "note": "Perhaps lower in rev-vdW-DF2, optB88-vdW and RPBE. With shared crowding, 398 K. The cycles already deposit from 323 K in r²SCAN+rVV10 (solid NiO), and only the favouring of that solid keeps this from counting. How much of it would form wasn't calculated. At 75 °C rev-vdW-DF2 favours solid NiO after O3, by 0.57 eV an atom. The model keeps such atoms on top, for another dose to remove, so a real film may be less pure, or that solid. With no Hubbard U, rev-vdW-DF2 forms NiO from its elements with a static energy of -1.50 eV, 40% less in size than r²SCAN+rVV10's -2.51, so it may miss an oxide. The precursor's carbon has no sink in the model's main runs, so any that stays shuts the face, and limits the growth by assumption. A lack of deposition by the precursor alone, or a window's upper end, is therefore no sign that it's stable. In the other limit, if its carbon can also become graphite with no barrier, which may be too easy, the precursor alone first goes on depositing at 75 °C in rev-vdW-DF2. Only bare C atoms and chains become graphite, so any other fragments can jam the face, and delay that by over 100 K. NiO leaves as fast as its vapour pressure in the model allows at 550 to 650 °C in RPBE. That rate is an upper bound, and the pressure can be several powers of ten off, so any etching, onset or end of growth there is unsure. Near or below the simulated amounts of O*, DFT's layers rebuild the face or react, so their saturation is unsure, and a real face may go on reacting.", "rev-vdW-DF2": 323.0, "r²SCAN+rVV10": 373.0, "optB88-vdW": 323.0, "RPBE": 323.0}, {"member": "Ni(EtCp)2", "note": "None up to 923 K in RPBE. With shared crowding, 373 K. The cycles already deposit from 373 K in rev-vdW-DF2 (solid C), and only the favouring of that solid keeps this from counting. How much of it would form wasn't calculated. At 275 °C rev-vdW-DF2 favours solid C after Ni(EtCp)2, by 1.00 eV an atom; and NiO after O3, by 0.46 eV an atom. The model keeps such atoms on top, for another dose to remove, so a real film may be less pure, or that solid. With no Hubbard U, rev-vdW-DF2 forms NiO from its elements with a static energy of -1.50 eV, 40% less in size than r²SCAN+rVV10's -2.51, so it may miss an oxide. The precursor's carbon has no sink in the model's main runs, so any that stays shuts the face, and limits the growth by assumption. A lack of deposition by the precursor alone, or a window's upper end, is therefore no sign that it's stable. In the other limit, if its carbon can also become graphite with no barrier, which may be too easy, the precursor alone first goes on depositing at 350 °C in rev-vdW-DF2. Only bare C atoms and chains become graphite, so any other fragments can jam the face, and delay that by over 100 K. NiO leaves as fast as its vapour pressure in the model allows at 550 to 650 °C in RPBE. That rate is an upper bound, and the pressure can be several powers of ten off, so any etching, onset or end of growth there is unsure. At 75 °C in optB88-vdW the cycles don't settle, but swing, and their mean is given. Such swings need the model's uniform layer, and may not be real.", "rev-vdW-DF2": 398.0, "r²SCAN+rVV10": 398.0, "optB88-vdW": 398.0}, {"member": "Ni(Me-amd)2", "note": "None up to 923 K in RPBE. With shared crowding, 548 K. The cycles already deposit from 398 K in rev-vdW-DF2 (solid C) and 398 K in optB88-vdW (solid C), and only the favouring of that solid keeps this from counting. How much of it would form wasn't calculated. At 275 °C rev-vdW-DF2 favours solid C after Ni(Me-amd)2, by 0.73 eV an atom; and NiO after O3, by 0.46 eV an atom. The model keeps such atoms on top, for another dose to remove, so a real film may be less pure, or that solid. With no Hubbard U, rev-vdW-DF2 forms NiO from its elements with a static energy of -1.50 eV, 40% less in size than r²SCAN+rVV10's -2.51, so it may miss an oxide. The precursor's carbon has no sink in the model's main runs, so any that stays shuts the face, and limits the growth by assumption. A lack of deposition by the precursor alone, or a window's upper end, is therefore no sign that it's stable. In the other limit, if its carbon can also become graphite with no barrier, which may be too easy, the precursor alone first goes on depositing at 300 °C in rev-vdW-DF2. Only bare C atoms and chains become graphite, so any other fragments can jam the face, and delay that by over 100 K. NiO leaves as fast as its vapour pressure in the model allows at 550 to 650 °C in RPBE. That rate is an upper bound, and the pressure can be several powers of ten off, so any etching, onset or end of growth there is unsure. At 100 and 150 °C in r²SCAN+rVV10 the cycles don't settle, but swing, and their mean is given. Such swings need the model's uniform layer, and may not be real.", "rev-vdW-DF2": 423.0, "r²SCAN+rVV10": 423.0, "optB88-vdW": 423.0}, {"member": "Ni(acac)2", "note": "None up to 923 K in RPBE. With shared crowding, 423 K. The cycles already deposit from 373 K in r²SCAN+rVV10 (solid C) and 373 K in optB88-vdW (solid C), and only the favouring of that solid keeps this from counting. How much of it would form wasn't calculated. At 250 °C rev-vdW-DF2 favours solid C after Ni(acac)2, by 0.91 eV an atom; and NiO after O3, by 0.48 eV an atom. The model keeps such atoms on top, for another dose to remove, so a real film may be less pure, or that solid. With no Hubbard U, rev-vdW-DF2 forms NiO from its elements with a static energy of -1.50 eV, 40% less in size than r²SCAN+rVV10's -2.51, so it may miss an oxide. The precursor's carbon has no sink in the model's main runs, so any that stays shuts the face, and limits the growth by assumption. A lack of deposition by the precursor alone, or a window's upper end, is therefore no sign that it's stable. In the other limit, if its carbon can also become graphite with no barrier, which may be too easy, the precursor alone first goes on depositing at 225 °C in rev-vdW-DF2. Only bare C atoms and chains become graphite, so any other fragments can jam the face, and delay that by over 100 K. NiO leaves as fast as its vapour pressure in the model allows at 550 to 650 °C in RPBE. That rate is an upper bound, and the pressure can be several powers of ten off, so any etching, onset or end of growth there is unsure.", "rev-vdW-DF2": 373.0, "r²SCAN+rVV10": 398.0, "optB88-vdW": 398.0}, {"member": "Ni(dmap)2", "note": "None up to 923 K in RPBE. With shared crowding, 473 K. The cycles already deposit from 373 K in r²SCAN+rVV10 (solid C) and 373 K in optB88-vdW (solid C), and only the favouring of that solid keeps this from counting. How much of it would form wasn't calculated. At 225 °C rev-vdW-DF2 favours solid C after Ni(dmap)2, by 0.92 eV an atom; and NiO after O3, by 0.49 eV an atom. The model keeps such atoms on top, for another dose to remove, so a real film may be less pure, or that solid. With no Hubbard U, rev-vdW-DF2 forms NiO from its elements with a static energy of -1.50 eV, 40% less in size than r²SCAN+rVV10's -2.51, so it may miss an oxide. The precursor's carbon has no sink in the model's main runs, so any that stays shuts the face, and limits the growth by assumption. A lack of deposition by the precursor alone, or a window's upper end, is therefore no sign that it's stable. In the other limit, if its carbon can also become graphite with no barrier, which may be too easy, the precursor alone first goes on depositing at 150 °C in rev-vdW-DF2. Only bare C atoms and chains become graphite, so any other fragments can jam the face, and delay that by over 100 K. NiO leaves as fast as its vapour pressure in the model allows at 550 to 650 °C in RPBE. That rate is an upper bound, and the pressure can be several powers of ten off, so any etching, onset or end of growth there is unsure.", "rev-vdW-DF2": 373.0, "r²SCAN+rVV10": 398.0, "optB88-vdW": 398.0}, {"member": "Ni(iPr-dad)2", "note": "None up to 923 K in RPBE. With shared crowding, 548 K. The cycles already deposit from 473 K in rev-vdW-DF2 (solid C), 448 K in r²SCAN+rVV10 (solid C) and 473 K in optB88-vdW (solid C), and only the favouring of that solid keeps this from counting. How much of it would form wasn't calculated. At 325 °C rev-vdW-DF2 favours solid C after Ni(iPr-dad)2, by 0.90 eV an atom; and NiO after O3, by 0.43 eV an atom. The model keeps such atoms on top, for another dose to remove, so a real film may be less pure, or that solid. With no Hubbard U, rev-vdW-DF2 forms NiO from its elements with a static energy of -1.50 eV, 40% less in size than r²SCAN+rVV10's -2.51, so it may miss an oxide. The precursor's carbon has no sink in the model's main runs, so any that stays shuts the face, and limits the growth by assumption. A lack of deposition by the precursor alone, or a window's upper end, is therefore no sign that it's stable. In the other limit, if its carbon can also become graphite with no barrier, which may be too easy, the precursor alone first goes on depositing at 200 °C in rev-vdW-DF2. Only bare C atoms and chains become graphite, so any other fragments can jam the face, and delay that by over 100 K. NiO leaves as fast as its vapour pressure in the model allows at 550 to 650 °C in RPBE. That rate is an upper bound, and the pressure can be several powers of ten off, so any etching, onset or end of growth there is unsure.", "rev-vdW-DF2": 498.0, "r²SCAN+rVV10": 498.0, "optB88-vdW": 523.0}, {"member": "Ni(tmeda)Cl2", "note": "The cycles already deposit from 548 K in RPBE (solid C), and only the favouring of that solid keeps this from counting. How much of it would form wasn't calculated. At 275 °C rev-vdW-DF2 favours solid NiO after O3, by 0.46 eV an atom. The model keeps such atoms on top, for another dose to remove, so a real film may be less pure, or that solid. With no Hubbard U, rev-vdW-DF2 forms NiO from its elements with a static energy of -1.50 eV, 40% less in size than r²SCAN+rVV10's -2.51, so it may miss an oxide. The precursor's carbon has no sink in the model's main runs, so any that stays shuts the face, and limits the growth by assumption. A lack of deposition by the precursor alone, or a window's upper end, is therefore no sign that it's stable. In the other limit, if its carbon can also become graphite with no barrier, which may be too easy, the precursor alone first goes on depositing at 500 °C in rev-vdW-DF2. Only bare C atoms and chains become graphite, so any other fragments can jam the face, and delay that by over 100 K. NiO leaves as fast as its vapour pressure in the model allows at 550 to 650 °C in RPBE. That rate is an upper bound, and the pressure can be several powers of ten off, so any etching, onset or end of growth there is unsure. Each functional takes free Ni(tmeda)Cl2 at its own lowest spin, with 0 unpaired electrons in rev-vdW-DF2, but 2 in r²SCAN+rVV10 and 2 in RPBE. On the face they all began from rev-vdW-DF2's spin, so one that favours another may bind it too weakly, by up to several tenths of an eV.", "rev-vdW-DF2": 423.0, "r²SCAN+rVV10": 473.0, "optB88-vdW": 423.0, "RPBE": 598.0}, {"member": "NiCp(NO)", "note": "With shared crowding, 398 K. The cycles already deposit from 448 K in optB88-vdW (solid C), and only the favouring of that solid keeps this from counting. How much of it would form wasn't calculated. At 300 °C rev-vdW-DF2 favours solid C after NiCp(NO), by 1.03 eV an atom; and NiO after O3, by 0.45 eV an atom. The model keeps such atoms on top, for another dose to remove, so a real film may be less pure, or that solid. With no Hubbard U, rev-vdW-DF2 forms NiO from its elements with a static energy of -1.50 eV, 40% less in size than r²SCAN+rVV10's -2.51, so it may miss an oxide. The precursor's carbon has no sink in the model's main runs, so any that stays shuts the face, and limits the growth by assumption. A lack of deposition by the precursor alone, or a window's upper end, is therefore no sign that it's stable. In the other limit, if its carbon can also become graphite with no barrier, which may be too easy, the precursor alone first goes on depositing at 300 °C in rev-vdW-DF2. Only bare C atoms and chains become graphite, so any other fragments can jam the face, and delay that by over 100 K. NiO leaves as fast as its vapour pressure in the model allows at 550 to 650 °C in RPBE. That rate is an upper bound, and the pressure can be several powers of ten off, so any etching, onset or end of growth there is unsure.", "rev-vdW-DF2": 448.0, "r²SCAN+rVV10": 398.0, "optB88-vdW": 498.0, "RPBE": 498.0}, {"member": "NiCp2", "note": "None up to 923 K in RPBE. With shared crowding, 523 K. The cycles already deposit from 323 K in rev-vdW-DF2 (solid C), 323 K in r²SCAN+rVV10 (solid NiO) and 323 K in optB88-vdW (solid C), and only the favouring of that solid keeps this from counting. How much of it would form wasn't calculated. At 300 °C rev-vdW-DF2 favours solid C after NiCp2, by 0.99 eV an atom; and NiO after O3, by 0.45 eV an atom. The model keeps such atoms on top, for another dose to remove, so a real film may be less pure, or that solid. With no Hubbard U, rev-vdW-DF2 forms NiO from its elements with a static energy of -1.50 eV, 40% less in size than r²SCAN+rVV10's -2.51, so it may miss an oxide. The precursor's carbon has no sink in the model's main runs, so any that stays shuts the face, and limits the growth by assumption. A lack of deposition by the precursor alone, or a window's upper end, is therefore no sign that it's stable. In the other limit, if its carbon can also become graphite with no barrier, which may be too easy, the precursor alone first goes on depositing at 275 °C in rev-vdW-DF2. Only bare C atoms and chains become graphite, so any other fragments can jam the face, and delay that by over 100 K. NiO leaves as fast as its vapour pressure in the model allows at 550 to 650 °C in RPBE. That rate is an upper bound, and the pressure can be several powers of ten off, so any etching, onset or end of growth there is unsure. At 100 °C in rev-vdW-DF2; 175 °C in r²SCAN+rVV10; 125 to 150 °C in optB88-vdW the cycles don't settle, but swing, and their mean is given. Such swings need the model's uniform layer, and may not be real.", "rev-vdW-DF2": 348.0, "r²SCAN+rVV10": 348.0, "optB88-vdW": 398.0}], "agreement": {"all methods but RPBE": {"on_each_member's_sign": {"agree": 11, "disagree": 0}, "on_each_pair's_order": {"agree": 12, "disagree": 3, "too_close_to_tell": 40}}, "all methods": {"on_each_member's_sign": {"agree": 11, "disagree": 0}, "on_each_pair's_order": {"agree": 12, "disagree": 3, "too_close_to_tell": 40}}, "r²SCAN+rVV10 against rev-vdW-DF2": {"on_each_member's_sign": {"agree": 11, "disagree": 0}, "on_each_pair's_order": {"agree": 19, "disagree": 0, "too_close_to_tell": 36}, "mean_difference": 9.09, "mean_absolute_difference_as_percent_of_the_mean_size": 5.7, "mean_absolute_difference_in_changes_between_members_as_percent_of_their_mean_size": 58.5}, "optB88-vdW against rev-vdW-DF2": {"on_each_member's_sign": {"agree": 11, "disagree": 0}, "on_each_pair's_order": {"agree": 24, "disagree": 0, "too_close_to_tell": 31}, "mean_difference": 27.3, "mean_absolute_difference_as_percent_of_the_mean_size": 6.9, "mean_absolute_difference_in_changes_between_members_as_percent_of_their_mean_size": 55.4}, "RPBE against rev-vdW-DF2": {"on_each_member's_sign": {"agree": 3, "disagree": 0}, "on_each_pair's_order": {"agree": 2, "disagree": 0, "too_close_to_tell": 1}, "mean_difference": 75.0, "mean_absolute_difference_as_percent_of_the_mean_size": 18.8, "mean_absolute_difference_in_changes_between_members_as_percent_of_their_mean_size": 140.0}}}, {"quantity": "the lowest temperature at which the precursor by itself goes on depositing its metal, or a carbide, nitride, oxide or phosphide of it, in K", "methods_and_checks": ["Our own mean-field simulations of thermal ALD on one face of the film, every 25 °C from 50 to 650 °C, with rate constants from plane-wave DFT: rev-vdW-DF2's structures and vibrations, and each functional's single points. Doses are 10 Pa of the precursor for 2 s and 100 Pa of each co-reactant for 10 s. optB88-vdW is close kin to rev-vdW-DF2, and RPBE has no dispersion, which can give a molecule a false barrier to landing. The model has only the film's own surface and buries free carbon only where a quantity says so, so it can miss the decomposition that ends a real window. It assumes that by-products never return, so that an uphill cycle can run, that a dose of Si or B limits itself, and that just one layer of a compound film can react in a cycle, and mixes freely. It also assumes that H and a co-reactant's own species don't crowd the precursor's, though in DFT's layers they do. Many windows rest on that, so a note gives rev-vdW-DF2's value with shared crowding where it differs. Each cycle has its own list of steps, whose choice can change a carbon-bearing precursor's growth hundreds of times, and decide whether there is any. A full layer can jam, since a step's products need their whole size in it, which can give a false lack of growth. Growth can be very sensitive to those sizes: making one residue 7% smaller cut one cycle's a hundredfold, and giving fragments that differ only in H their own sizes, in place of one, moved some onsets by over 200 K, in several functionals alike. Growth counts as the film's where it's near its composition, the precursor doesn't go on depositing with its residues, and no one foreign solid stays favoured, with over one atom a nm² of its foreign elements on the face, through all the doses (in unlimited growth, the precursor's) of the last cycle, or of most of the last ones where they swing. One usually is after some dose, so a real film may be impure. Growth doesn't count as self-limited where a longer dose of the precursor, or of a co-reactant with Al or Zn, was found to raise the deposit steeply, to several layers. All four functionals put every checked deposition from a halide, a carbonyl or RuO4 too far uphill, by about half of its enthalpy's mean size, so a lack of growth, or etching, may be false even where they agree. This model missed our pass mark against published processes (70% of each outcome right, and temperatures within 50 K, better than guessing their median and 75% in order). So did an earlier version, whose cases guided its changes. It ran at its own doses, on flat faces, and is fitted to no case, but wasn't built blind to any. Growth counted, self-limited or not, at any temperature that the paper tried, unless one foreign solid stayed favoured. The figures are rev-vdW-DF2's. Its new cases are too few for a pass. Of 6 processes that grew the metal, it grew it in 3, but all of those are just old cases with one more dose. In 6 that grew an oxide or a nitride, it grew no metal, but nothing else either. For 7 precursors, its temperatures of decomposition were a mean 219 K from the published ones (42% of the absolute temperature; +162 K with its sign), or 120 K (23%; +40 K) if their carbon can become graphite, against 85 K for guessing their median. Many of the published ones are only upper bounds, and one is disputed. On the old cases, which are no test of the changes, it grew the metal in 19 of the 24 that did (RPBE in 4, and rev-vdW-DF2 in 2 if every adsorbate crowds every other), and wrongly in 3 of the 11 that didn't. It was off by 78 K (16%; +58 K) in 18 lowest reported temperatures of growth, against 47 K for guessing, and by 267 K (50%; +255 K) in 8 of decomposition, or 126 K (24%; +37 K) with graphite, against 86 K. Temperatures outside 50 to 650 °C count as those ends, and without graphite 9 of the 15 precursors didn't decompose below 650 °C. Most of the processes that grew the metal burn the ligands of Ru, Rh or Ir, and none confirms the model's growth from a chloride, or of a silicide or an aluminide. The model also missed our pass mark on published processes for Co, Cu, Ni, Pt, W and four nitrides, with no silicide or aluminide among them. They were listed beforehand, but the model was then changed after runs on closely related cycles, and a few weren't calculated. In rev-vdW-DF2 it grew the metal in 13 of 15 that did (7 if every adsorbate crowds every other, and 4 in RPBE), though two of those were only a Cu precursor's own decomposition. The count stayed at 13 until more of nitrogen's steps were added, which made it 14, but that came after these results had been seen, so the gain is no test. It grew the metal in just 2 of 12 more that had been set aside as poorer tests. It grew a conducting nitride in 2 of 10 that did, and only from 450 °C. Of 28 that gave an oxide, another nitride or nothing, it wrongly grew the conductor in 11 (4 with that crowding), and nothing in 14. With O₂ or O₃ as the only co-reactant, all 12 processes of Co, Cu, Ni and W really gave oxides, but it gave the metal in 7. It was off by a mean 122 K (23% of the absolute temperature; +89 K with its sign) in 11 lowest reported temperatures of growth, most of all on the nitrides, against 79 K for guessing their median. In 11 temperatures of decomposition, many only bounds and none on Cu or Ni, it was off by 264 K (51%; +264 K), or 135 K (26%; +84 K) with graphite, against 66 K. Those figures count as 650 °C the 2 that didn't grow below that, and the 7 that didn't decompose (1 with graphite)."], "members": [{"member": "Ni(CH2CHCH2)2", "note": "No temperature can be given in RPBE. With shared crowding, 473 K. The precursor's carbon has no sink in the model's main runs, so any that stays shuts the face, and limits the growth by assumption. A lack of deposition by the precursor alone, or a window's upper end, is therefore no sign that it's stable. In the other limit, if its carbon can also become graphite with no barrier, which may be too easy, the precursor alone first goes on depositing at 150 °C in rev-vdW-DF2. Only bare C atoms and chains become graphite, so any other fragments can jam the face, and delay that by over 100 K.", "rev-vdW-DF2": 498.0, "r²SCAN+rVV10": 573.0, "optB88-vdW": 473.0}, {"member": "Ni(CH2CHCH2)Cp", "note": "No temperature can be given in RPBE. With shared crowding, 798 K. The precursor's carbon has no sink in the model's main runs, so any that stays shuts the face, and limits the growth by assumption. A lack of deposition by the precursor alone, or a window's upper end, is therefore no sign that it's stable. In the other limit, if its carbon can also become graphite with no barrier, which may be too easy, the precursor alone first goes on depositing at 300 °C in rev-vdW-DF2. Only bare C atoms and chains become graphite, so any other fragments can jam the face, and delay that by over 100 K.", "rev-vdW-DF2": 823.0, "r²SCAN+rVV10": 873.0, "optB88-vdW": 798.0}, {"member": "Ni(CO)4", "note": "Perhaps lower in RPBE. With no Hubbard U, rev-vdW-DF2 forms NiO from its elements with a static energy of -1.50 eV, 40% less in size than r²SCAN+rVV10's -2.51, so it may miss an oxide. The precursor's carbon has no sink in the model's main runs, so any that stays shuts the face, and limits the growth by assumption. A lack of deposition by the precursor alone, or a window's upper end, is therefore no sign that it's stable. In the other limit, if its carbon can also become graphite with no barrier, which may be too easy, the precursor alone first goes on depositing at 75 °C in rev-vdW-DF2. Only bare C atoms and chains become graphite, so any other fragments can jam the face, and delay that by over 100 K. Near or below the simulated amounts of O*, DFT's layers rebuild the face or react, so their saturation is unsure, and a real face may go on reacting.", "rev-vdW-DF2": 348.0, "r²SCAN+rVV10": 348.0, "optB88-vdW": 348.0, "RPBE": 323.0}, {"member": "Ni(EtCp)2", "note": "No temperature can be given in rev-vdW-DF2, r²SCAN+rVV10, optB88-vdW and RPBE. The precursor's carbon has no sink in the model's main runs, so any that stays shuts the face, and limits the growth by assumption. A lack of deposition by the precursor alone, or a window's upper end, is therefore no sign that it's stable. In the other limit, if its carbon can also become graphite with no barrier, which may be too easy, the precursor alone first goes on depositing at 350 °C in rev-vdW-DF2. Only bare C atoms and chains become graphite, so any other fragments can jam the face, and delay that by over 100 K."}, {"member": "Ni(Me-amd)2", "note": "No temperature can be given in rev-vdW-DF2, r²SCAN+rVV10, optB88-vdW and RPBE. The precursor's carbon has no sink in the model's main runs, so any that stays shuts the face, and limits the growth by assumption. A lack of deposition by the precursor alone, or a window's upper end, is therefore no sign that it's stable. In the other limit, if its carbon can also become graphite with no barrier, which may be too easy, the precursor alone first goes on depositing at 300 °C in rev-vdW-DF2. Only bare C atoms and chains become graphite, so any other fragments can jam the face, and delay that by over 100 K."}, {"member": "Ni(acac)2", "note": "No temperature can be given in rev-vdW-DF2, r²SCAN+rVV10, optB88-vdW and RPBE. With no Hubbard U, rev-vdW-DF2 forms NiO from its elements with a static energy of -1.50 eV, 40% less in size than r²SCAN+rVV10's -2.51, so it may miss an oxide. The precursor's carbon has no sink in the model's main runs, so any that stays shuts the face, and limits the growth by assumption. A lack of deposition by the precursor alone, or a window's upper end, is therefore no sign that it's stable. In the other limit, if its carbon can also become graphite with no barrier, which may be too easy, the precursor alone first goes on depositing at 225 °C in rev-vdW-DF2. Only bare C atoms and chains become graphite, so any other fragments can jam the face, and delay that by over 100 K."}, {"member": "Ni(dmap)2", "note": "No temperature can be given in r²SCAN+rVV10 and RPBE. With shared crowding, 473 K. With no Hubbard U, rev-vdW-DF2 forms NiO from its elements with a static energy of -1.50 eV, 40% less in size than r²SCAN+rVV10's -2.51, so it may miss an oxide. The precursor's carbon has no sink in the model's main runs, so any that stays shuts the face, and limits the growth by assumption. A lack of deposition by the precursor alone, or a window's upper end, is therefore no sign that it's stable. In the other limit, if its carbon can also become graphite with no barrier, which may be too easy, the precursor alone first goes on depositing at 150 °C in rev-vdW-DF2. Only bare C atoms and chains become graphite, so any other fragments can jam the face, and delay that by over 100 K.", "rev-vdW-DF2": 448.0, "optB88-vdW": 448.0}, {"member": "Ni(iPr-dad)2", "note": "No temperature can be given in rev-vdW-DF2, r²SCAN+rVV10, optB88-vdW and RPBE. The precursor's carbon has no sink in the model's main runs, so any that stays shuts the face, and limits the growth by assumption. A lack of deposition by the precursor alone, or a window's upper end, is therefore no sign that it's stable. In the other limit, if its carbon can also become graphite with no barrier, which may be too easy, the precursor alone first goes on depositing at 200 °C in rev-vdW-DF2. Only bare C atoms and chains become graphite, so any other fragments can jam the face, and delay that by over 100 K."}, {"member": "Ni(tmeda)Cl2", "note": "No temperature can be given in r²SCAN+rVV10. With shared crowding, 798 K. The precursor's carbon has no sink in the model's main runs, so any that stays shuts the face, and limits the growth by assumption. A lack of deposition by the precursor alone, or a window's upper end, is therefore no sign that it's stable. In the other limit, if its carbon can also become graphite with no barrier, which may be too easy, the precursor alone first goes on depositing at 500 °C in rev-vdW-DF2. Only bare C atoms and chains become graphite, so any other fragments can jam the face, and delay that by over 100 K. Each functional takes free Ni(tmeda)Cl2 at its own lowest spin, with 0 unpaired electrons in rev-vdW-DF2, but 2 in r²SCAN+rVV10 and 2 in RPBE. On the face they all began from rev-vdW-DF2's spin, so one that favours another may bind it too weakly, by up to several tenths of an eV.", "rev-vdW-DF2": 773.0, "optB88-vdW": 823.0, "RPBE": 623.0}, {"member": "NiCp(NO)", "note": "With shared crowding, 823 K. With no Hubbard U, rev-vdW-DF2 forms NiO from its elements with a static energy of -1.50 eV, 40% less in size than r²SCAN+rVV10's -2.51, so it may miss an oxide. The precursor's carbon has no sink in the model's main runs, so any that stays shuts the face, and limits the growth by assumption. A lack of deposition by the precursor alone, or a window's upper end, is therefore no sign that it's stable. In the other limit, if its carbon can also become graphite with no barrier, which may be too easy, the precursor alone first goes on depositing at 300 °C in rev-vdW-DF2. Only bare C atoms and chains become graphite, so any other fragments can jam the face, and delay that by over 100 K.", "rev-vdW-DF2": 798.0, "r²SCAN+rVV10": 773.0, "optB88-vdW": 798.0, "RPBE": 673.0}, {"member": "NiCp2", "note": "No temperature can be given in rev-vdW-DF2, r²SCAN+rVV10, optB88-vdW and RPBE. The precursor's carbon has no sink in the model's main runs, so any that stays shuts the face, and limits the growth by assumption. A lack of deposition by the precursor alone, or a window's upper end, is therefore no sign that it's stable. In the other limit, if its carbon can also become graphite with no barrier, which may be too easy, the precursor alone first goes on depositing at 275 °C in rev-vdW-DF2. Only bare C atoms and chains become graphite, so any other fragments can jam the face, and delay that by over 100 K."}], "agreement": {"all methods but RPBE": {"on_each_member's_sign": {"agree": 6, "disagree": 0}, "on_each_pair's_order": {"agree": 11, "disagree": 0, "too_close_to_tell": 4}}, "all methods": {"on_each_member's_sign": {"agree": 6, "disagree": 0}, "on_each_pair's_order": {"agree": 11, "disagree": 0, "too_close_to_tell": 4}}, "optB88-vdW against rev-vdW-DF2": {"on_each_member's_sign": {"agree": 6, "disagree": 0}, "on_each_pair's_order": {"agree": 11, "disagree": 0, "too_close_to_tell": 4}, "mean_difference": 0.0, "mean_absolute_difference_as_percent_of_the_mean_size": 2.7, "mean_absolute_difference_in_changes_between_members_as_percent_of_their_mean_size": 12.2}, "r²SCAN+rVV10 against rev-vdW-DF2": {"on_each_member's_sign": {"agree": 4, "disagree": 0}, "on_each_pair's_order": {"agree": 5, "disagree": 0, "too_close_to_tell": 1}, "mean_absolute_difference_as_percent_of_the_mean_size": 6.1, "mean_absolute_difference_in_changes_between_members_as_percent_of_their_mean_size": 20.3}, "RPBE against rev-vdW-DF2": {"on_each_member's_sign": {"agree": 3, "disagree": 0}, "on_each_pair's_order": {"agree": 2, "disagree": 0, "too_close_to_tell": 1}, "mean_difference": -100.0, "mean_absolute_difference_as_percent_of_the_mean_size": 15.6, "mean_absolute_difference_in_changes_between_members_as_percent_of_their_mean_size": 27.8}}}, {"quantity": "the lowest temperature at which one dose of the precursor by itself leaves a C atom a nm² in broken ligands, in K", "methods_and_checks": ["Our own mean-field simulations of thermal ALD on one face of the film, every 25 °C from 50 to 650 °C, with rate constants from plane-wave DFT: rev-vdW-DF2's structures and vibrations, and each functional's single points. Doses are 10 Pa of the precursor for 2 s and 100 Pa of each co-reactant for 10 s. optB88-vdW is close kin to rev-vdW-DF2, and RPBE has no dispersion, which can give a molecule a false barrier to landing. The model has only the film's own surface and buries free carbon only where a quantity says so, so it can miss the decomposition that ends a real window. It assumes that by-products never return, so that an uphill cycle can run, that a dose of Si or B limits itself, and that just one layer of a compound film can react in a cycle, and mixes freely. It also assumes that H and a co-reactant's own species don't crowd the precursor's, though in DFT's layers they do. Many windows rest on that, so a note gives rev-vdW-DF2's value with shared crowding where it differs. Each cycle has its own list of steps, whose choice can change a carbon-bearing precursor's growth hundreds of times, and decide whether there is any. A full layer can jam, since a step's products need their whole size in it, which can give a false lack of growth. Growth can be very sensitive to those sizes: making one residue 7% smaller cut one cycle's a hundredfold, and giving fragments that differ only in H their own sizes, in place of one, moved some onsets by over 200 K, in several functionals alike. Growth counts as the film's where it's near its composition, the precursor doesn't go on depositing with its residues, and no one foreign solid stays favoured, with over one atom a nm² of its foreign elements on the face, through all the doses (in unlimited growth, the precursor's) of the last cycle, or of most of the last ones where they swing. One usually is after some dose, so a real film may be impure. Growth doesn't count as self-limited where a longer dose of the precursor, or of a co-reactant with Al or Zn, was found to raise the deposit steeply, to several layers. All four functionals put every checked deposition from a halide, a carbonyl or RuO4 too far uphill, by about half of its enthalpy's mean size, so a lack of growth, or etching, may be false even where they agree. This model missed our pass mark against published processes (70% of each outcome right, and temperatures within 50 K, better than guessing their median and 75% in order). So did an earlier version, whose cases guided its changes. It ran at its own doses, on flat faces, and is fitted to no case, but wasn't built blind to any. Growth counted, self-limited or not, at any temperature that the paper tried, unless one foreign solid stayed favoured. The figures are rev-vdW-DF2's. Its new cases are too few for a pass. Of 6 processes that grew the metal, it grew it in 3, but all of those are just old cases with one more dose. In 6 that grew an oxide or a nitride, it grew no metal, but nothing else either. For 7 precursors, its temperatures of decomposition were a mean 219 K from the published ones (42% of the absolute temperature; +162 K with its sign), or 120 K (23%; +40 K) if their carbon can become graphite, against 85 K for guessing their median. Many of the published ones are only upper bounds, and one is disputed. On the old cases, which are no test of the changes, it grew the metal in 19 of the 24 that did (RPBE in 4, and rev-vdW-DF2 in 2 if every adsorbate crowds every other), and wrongly in 3 of the 11 that didn't. It was off by 78 K (16%; +58 K) in 18 lowest reported temperatures of growth, against 47 K for guessing, and by 267 K (50%; +255 K) in 8 of decomposition, or 126 K (24%; +37 K) with graphite, against 86 K. Temperatures outside 50 to 650 °C count as those ends, and without graphite 9 of the 15 precursors didn't decompose below 650 °C. Most of the processes that grew the metal burn the ligands of Ru, Rh or Ir, and none confirms the model's growth from a chloride, or of a silicide or an aluminide. The model also missed our pass mark on published processes for Co, Cu, Ni, Pt, W and four nitrides, with no silicide or aluminide among them. They were listed beforehand, but the model was then changed after runs on closely related cycles, and a few weren't calculated. In rev-vdW-DF2 it grew the metal in 13 of 15 that did (7 if every adsorbate crowds every other, and 4 in RPBE), though two of those were only a Cu precursor's own decomposition. The count stayed at 13 until more of nitrogen's steps were added, which made it 14, but that came after these results had been seen, so the gain is no test. It grew the metal in just 2 of 12 more that had been set aside as poorer tests. It grew a conducting nitride in 2 of 10 that did, and only from 450 °C. Of 28 that gave an oxide, another nitride or nothing, it wrongly grew the conductor in 11 (4 with that crowding), and nothing in 14. With O₂ or O₃ as the only co-reactant, all 12 processes of Co, Cu, Ni and W really gave oxides, but it gave the metal in 7. It was off by a mean 122 K (23% of the absolute temperature; +89 K with its sign) in 11 lowest reported temperatures of growth, most of all on the nitrides, against 79 K for guessing their median. In 11 temperatures of decomposition, many only bounds and none on Cu or Ni, it was off by 264 K (51%; +264 K), or 135 K (26%; +84 K) with graphite, against 66 K. Those figures count as 650 °C the 2 that didn't grow below that, and the 7 that didn't decompose (1 with graphite)."], "members": [{"member": "Ni(CH2CHCH2)2", "note": "Perhaps lower in rev-vdW-DF2, r²SCAN+rVV10 and optB88-vdW. The precursor's carbon has no sink in the model's main runs, so any that stays shuts the face, and limits the growth by assumption. A lack of deposition by the precursor alone, or a window's upper end, is therefore no sign that it's stable. In the other limit, if its carbon can also become graphite with no barrier, which may be too easy, the precursor alone first goes on depositing at 150 °C in rev-vdW-DF2. Only bare C atoms and chains become graphite, so any other fragments can jam the face, and delay that by over 100 K.", "rev-vdW-DF2": 323.0, "r²SCAN+rVV10": 323.0, "optB88-vdW": 323.0, "RPBE": 923.0}, {"member": "Ni(CH2CHCH2)Cp", "note": "None up to 923 K in RPBE. Perhaps lower in rev-vdW-DF2, r²SCAN+rVV10 and optB88-vdW. The precursor's carbon has no sink in the model's main runs, so any that stays shuts the face, and limits the growth by assumption. A lack of deposition by the precursor alone, or a window's upper end, is therefore no sign that it's stable. In the other limit, if its carbon can also become graphite with no barrier, which may be too easy, the precursor alone first goes on depositing at 300 °C in rev-vdW-DF2. Only bare C atoms and chains become graphite, so any other fragments can jam the face, and delay that by over 100 K.", "rev-vdW-DF2": 323.0, "r²SCAN+rVV10": 323.0, "optB88-vdW": 323.0}, {"member": "Ni(CO)4", "note": "None up to 923 K in rev-vdW-DF2, r²SCAN+rVV10, optB88-vdW and RPBE. With no Hubbard U, rev-vdW-DF2 forms NiO from its elements with a static energy of -1.50 eV, 40% less in size than r²SCAN+rVV10's -2.51, so it may miss an oxide. The precursor's carbon has no sink in the model's main runs, so any that stays shuts the face, and limits the growth by assumption. A lack of deposition by the precursor alone, or a window's upper end, is therefore no sign that it's stable. In the other limit, if its carbon can also become graphite with no barrier, which may be too easy, the precursor alone first goes on depositing at 75 °C in rev-vdW-DF2. Only bare C atoms and chains become graphite, so any other fragments can jam the face, and delay that by over 100 K. Near or below the simulated amounts of O*, DFT's layers rebuild the face or react, so their saturation is unsure, and a real face may go on reacting."}, {"member": "Ni(EtCp)2", "note": "None up to 923 K in RPBE. Perhaps lower in rev-vdW-DF2, r²SCAN+rVV10 and optB88-vdW. The precursor's carbon has no sink in the model's main runs, so any that stays shuts the face, and limits the growth by assumption. A lack of deposition by the precursor alone, or a window's upper end, is therefore no sign that it's stable. In the other limit, if its carbon can also become graphite with no barrier, which may be too easy, the precursor alone first goes on depositing at 350 °C in rev-vdW-DF2. Only bare C atoms and chains become graphite, so any other fragments can jam the face, and delay that by over 100 K.", "rev-vdW-DF2": 323.0, "r²SCAN+rVV10": 323.0, "optB88-vdW": 323.0}, {"member": "Ni(Me-amd)2", "note": "None up to 923 K in RPBE. Perhaps lower in rev-vdW-DF2, r²SCAN+rVV10 and optB88-vdW. The precursor's carbon has no sink in the model's main runs, so any that stays shuts the face, and limits the growth by assumption. A lack of deposition by the precursor alone, or a window's upper end, is therefore no sign that it's stable. In the other limit, if its carbon can also become graphite with no barrier, which may be too easy, the precursor alone first goes on depositing at 300 °C in rev-vdW-DF2. Only bare C atoms and chains become graphite, so any other fragments can jam the face, and delay that by over 100 K.", "rev-vdW-DF2": 323.0, "r²SCAN+rVV10": 323.0, "optB88-vdW": 323.0}, {"member": "Ni(acac)2", "note": "None up to 923 K in RPBE. Perhaps lower in rev-vdW-DF2, r²SCAN+rVV10 and optB88-vdW. With no Hubbard U, rev-vdW-DF2 forms NiO from its elements with a static energy of -1.50 eV, 40% less in size than r²SCAN+rVV10's -2.51, so it may miss an oxide. The precursor's carbon has no sink in the model's main runs, so any that stays shuts the face, and limits the growth by assumption. A lack of deposition by the precursor alone, or a window's upper end, is therefore no sign that it's stable. In the other limit, if its carbon can also become graphite with no barrier, which may be too easy, the precursor alone first goes on depositing at 225 °C in rev-vdW-DF2. Only bare C atoms and chains become graphite, so any other fragments can jam the face, and delay that by over 100 K.", "rev-vdW-DF2": 323.0, "r²SCAN+rVV10": 323.0, "optB88-vdW": 323.0}, {"member": "Ni(dmap)2", "note": "None up to 923 K in RPBE. Perhaps lower in rev-vdW-DF2, r²SCAN+rVV10 and optB88-vdW. With no Hubbard U, rev-vdW-DF2 forms NiO from its elements with a static energy of -1.50 eV, 40% less in size than r²SCAN+rVV10's -2.51, so it may miss an oxide. The precursor's carbon has no sink in the model's main runs, so any that stays shuts the face, and limits the growth by assumption. A lack of deposition by the precursor alone, or a window's upper end, is therefore no sign that it's stable. In the other limit, if its carbon can also become graphite with no barrier, which may be too easy, the precursor alone first goes on depositing at 150 °C in rev-vdW-DF2. Only bare C atoms and chains become graphite, so any other fragments can jam the face, and delay that by over 100 K.", "rev-vdW-DF2": 323.0, "r²SCAN+rVV10": 323.0, "optB88-vdW": 323.0}, {"member": "Ni(iPr-dad)2", "note": "None up to 923 K in RPBE. Perhaps lower in rev-vdW-DF2, r²SCAN+rVV10 and optB88-vdW. The precursor's carbon has no sink in the model's main runs, so any that stays shuts the face, and limits the growth by assumption. A lack of deposition by the precursor alone, or a window's upper end, is therefore no sign that it's stable. In the other limit, if its carbon can also become graphite with no barrier, which may be too easy, the precursor alone first goes on depositing at 200 °C in rev-vdW-DF2. Only bare C atoms and chains become graphite, so any other fragments can jam the face, and delay that by over 100 K.", "rev-vdW-DF2": 323.0, "r²SCAN+rVV10": 323.0, "optB88-vdW": 323.0}, {"member": "Ni(tmeda)Cl2", "note": "With shared crowding, 723 K. The precursor's carbon has no sink in the model's main runs, so any that stays shuts the face, and limits the growth by assumption. A lack of deposition by the precursor alone, or a window's upper end, is therefore no sign that it's stable. In the other limit, if its carbon can also become graphite with no barrier, which may be too easy, the precursor alone first goes on depositing at 500 °C in rev-vdW-DF2. Only bare C atoms and chains become graphite, so any other fragments can jam the face, and delay that by over 100 K. Each functional takes free Ni(tmeda)Cl2 at its own lowest spin, with 0 unpaired electrons in rev-vdW-DF2, but 2 in r²SCAN+rVV10 and 2 in RPBE. On the face they all began from rev-vdW-DF2's spin, so one that favours another may bind it too weakly, by up to several tenths of an eV.", "rev-vdW-DF2": 698.0, "r²SCAN+rVV10": 773.0, "optB88-vdW": 748.0, "RPBE": 423.0}, {"member": "NiCp(NO)", "note": "Perhaps lower in rev-vdW-DF2, r²SCAN+rVV10 and optB88-vdW. With no Hubbard U, rev-vdW-DF2 forms NiO from its elements with a static energy of -1.50 eV, 40% less in size than r²SCAN+rVV10's -2.51, so it may miss an oxide. The precursor's carbon has no sink in the model's main runs, so any that stays shuts the face, and limits the growth by assumption. A lack of deposition by the precursor alone, or a window's upper end, is therefore no sign that it's stable. In the other limit, if its carbon can also become graphite with no barrier, which may be too easy, the precursor alone first goes on depositing at 300 °C in rev-vdW-DF2. Only bare C atoms and chains become graphite, so any other fragments can jam the face, and delay that by over 100 K.", "rev-vdW-DF2": 323.0, "r²SCAN+rVV10": 323.0, "optB88-vdW": 323.0, "RPBE": 448.0}, {"member": "NiCp2", "note": "None up to 923 K in RPBE. Perhaps lower in rev-vdW-DF2, r²SCAN+rVV10 and optB88-vdW. With shared crowding, 348 K. The precursor's carbon has no sink in the model's main runs, so any that stays shuts the face, and limits the growth by assumption. A lack of deposition by the precursor alone, or a window's upper end, is therefore no sign that it's stable. In the other limit, if its carbon can also become graphite with no barrier, which may be too easy, the precursor alone first goes on depositing at 275 °C in rev-vdW-DF2. Only bare C atoms and chains become graphite, so any other fragments can jam the face, and delay that by over 100 K.", "rev-vdW-DF2": 323.0, "r²SCAN+rVV10": 323.0, "optB88-vdW": 323.0}], "agreement": {"all methods but RPBE": {"on_each_member's_sign": {"agree": 10, "disagree": 0}, "on_each_pair's_order": {"agree": 9, "disagree": 0, "too_close_to_tell": 36}}, "all methods": {"on_each_member's_sign": {"agree": 10, "disagree": 0}, "on_each_pair's_order": {"agree": 7, "disagree": 1, "too_close_to_tell": 37}}, "r²SCAN+rVV10 against rev-vdW-DF2": {"on_each_member's_sign": {"agree": 10, "disagree": 0}, "on_each_pair's_order": {"agree": 9, "disagree": 0, "too_close_to_tell": 36}, "mean_difference": 7.5, "mean_absolute_difference_as_percent_of_the_mean_size": 2.1, "mean_absolute_difference_in_changes_between_members_as_percent_of_their_mean_size": 20.0}, "optB88-vdW against rev-vdW-DF2": {"on_each_member's_sign": {"agree": 10, "disagree": 0}, "on_each_pair's_order": {"agree": 9, "disagree": 0, "too_close_to_tell": 36}, "mean_difference": 5.0, "mean_absolute_difference_as_percent_of_the_mean_size": 1.4, "mean_absolute_difference_in_changes_between_members_as_percent_of_their_mean_size": 13.3}, "RPBE against rev-vdW-DF2": {"on_each_member's_sign": {"agree": 3, "disagree": 0}, "on_each_pair's_order": {"agree": 0, "disagree": 1, "too_close_to_tell": 2}, "mean_difference": 150.0, "mean_absolute_difference_as_percent_of_the_mean_size": 74.4, "mean_absolute_difference_in_changes_between_members_as_percent_of_their_mean_size": 233.3}}}, {"quantity": "the lowest temperature at which the precursor by itself goes on depositing if its carbon can also become graphite with no barrier, in K", "methods_and_checks": ["Our own mean-field simulations of thermal ALD on one face of the film, every 25 °C from 50 to 650 °C, with rate constants from plane-wave DFT: rev-vdW-DF2's structures and vibrations, and each functional's single points. Doses are 10 Pa of the precursor for 2 s and 100 Pa of each co-reactant for 10 s. optB88-vdW is close kin to rev-vdW-DF2, and RPBE has no dispersion, which can give a molecule a false barrier to landing. The model has only the film's own surface and buries free carbon only where a quantity says so, so it can miss the decomposition that ends a real window. It assumes that by-products never return, so that an uphill cycle can run, that a dose of Si or B limits itself, and that just one layer of a compound film can react in a cycle, and mixes freely. It also assumes that H and a co-reactant's own species don't crowd the precursor's, though in DFT's layers they do. Many windows rest on that, so a note gives rev-vdW-DF2's value with shared crowding where it differs. Each cycle has its own list of steps, whose choice can change a carbon-bearing precursor's growth hundreds of times, and decide whether there is any. A full layer can jam, since a step's products need their whole size in it, which can give a false lack of growth. Growth can be very sensitive to those sizes: making one residue 7% smaller cut one cycle's a hundredfold, and giving fragments that differ only in H their own sizes, in place of one, moved some onsets by over 200 K, in several functionals alike. Growth counts as the film's where it's near its composition, the precursor doesn't go on depositing with its residues, and no one foreign solid stays favoured, with over one atom a nm² of its foreign elements on the face, through all the doses (in unlimited growth, the precursor's) of the last cycle, or of most of the last ones where they swing. One usually is after some dose, so a real film may be impure. Growth doesn't count as self-limited where a longer dose of the precursor, or of a co-reactant with Al or Zn, was found to raise the deposit steeply, to several layers. All four functionals put every checked deposition from a halide, a carbonyl or RuO4 too far uphill, by about half of its enthalpy's mean size, so a lack of growth, or etching, may be false even where they agree. This model missed our pass mark against published processes (70% of each outcome right, and temperatures within 50 K, better than guessing their median and 75% in order). So did an earlier version, whose cases guided its changes. It ran at its own doses, on flat faces, and is fitted to no case, but wasn't built blind to any. Growth counted, self-limited or not, at any temperature that the paper tried, unless one foreign solid stayed favoured. The figures are rev-vdW-DF2's. Its new cases are too few for a pass. Of 6 processes that grew the metal, it grew it in 3, but all of those are just old cases with one more dose. In 6 that grew an oxide or a nitride, it grew no metal, but nothing else either. For 7 precursors, its temperatures of decomposition were a mean 219 K from the published ones (42% of the absolute temperature; +162 K with its sign), or 120 K (23%; +40 K) if their carbon can become graphite, against 85 K for guessing their median. Many of the published ones are only upper bounds, and one is disputed. On the old cases, which are no test of the changes, it grew the metal in 19 of the 24 that did (RPBE in 4, and rev-vdW-DF2 in 2 if every adsorbate crowds every other), and wrongly in 3 of the 11 that didn't. It was off by 78 K (16%; +58 K) in 18 lowest reported temperatures of growth, against 47 K for guessing, and by 267 K (50%; +255 K) in 8 of decomposition, or 126 K (24%; +37 K) with graphite, against 86 K. Temperatures outside 50 to 650 °C count as those ends, and without graphite 9 of the 15 precursors didn't decompose below 650 °C. Most of the processes that grew the metal burn the ligands of Ru, Rh or Ir, and none confirms the model's growth from a chloride, or of a silicide or an aluminide. The model also missed our pass mark on published processes for Co, Cu, Ni, Pt, W and four nitrides, with no silicide or aluminide among them. They were listed beforehand, but the model was then changed after runs on closely related cycles, and a few weren't calculated. In rev-vdW-DF2 it grew the metal in 13 of 15 that did (7 if every adsorbate crowds every other, and 4 in RPBE), though two of those were only a Cu precursor's own decomposition. The count stayed at 13 until more of nitrogen's steps were added, which made it 14, but that came after these results had been seen, so the gain is no test. It grew the metal in just 2 of 12 more that had been set aside as poorer tests. It grew a conducting nitride in 2 of 10 that did, and only from 450 °C. Of 28 that gave an oxide, another nitride or nothing, it wrongly grew the conductor in 11 (4 with that crowding), and nothing in 14. With O₂ or O₃ as the only co-reactant, all 12 processes of Co, Cu, Ni and W really gave oxides, but it gave the metal in 7. It was off by a mean 122 K (23% of the absolute temperature; +89 K with its sign) in 11 lowest reported temperatures of growth, most of all on the nitrides, against 79 K for guessing their median. In 11 temperatures of decomposition, many only bounds and none on Cu or Ni, it was off by 264 K (51%; +264 K), or 135 K (26%; +84 K) with graphite, against 66 K. Those figures count as 650 °C the 2 that didn't grow below that, and the 7 that didn't decompose (1 with graphite)."], "members": [{"member": "Ni(CH2CHCH2)2", "note": "With shared crowding, 448 K. The precursor's carbon has no sink in the model's main runs, so any that stays shuts the face, and limits the growth by assumption. A lack of deposition by the precursor alone, or a window's upper end, is therefore no sign that it's stable. In the other limit, if its carbon can also become graphite with no barrier, which may be too easy, the precursor alone first goes on depositing at 150 °C in rev-vdW-DF2. Only bare C atoms and chains become graphite, so any other fragments can jam the face, and delay that by over 100 K.", "rev-vdW-DF2": 423.0, "r²SCAN+rVV10": 423.0, "optB88-vdW": 423.0, "RPBE": 848.0}, {"member": "Ni(CH2CHCH2)Cp", "note": "No temperature can be given in RPBE. With shared crowding, 598 K. The precursor's carbon has no sink in the model's main runs, so any that stays shuts the face, and limits the growth by assumption. A lack of deposition by the precursor alone, or a window's upper end, is therefore no sign that it's stable. In the other limit, if its carbon can also become graphite with no barrier, which may be too easy, the precursor alone first goes on depositing at 300 °C in rev-vdW-DF2. Only bare C atoms and chains become graphite, so any other fragments can jam the face, and delay that by over 100 K.", "rev-vdW-DF2": 573.0, "r²SCAN+rVV10": 523.0, "optB88-vdW": 573.0}, {"member": "Ni(CO)4", "note": "Perhaps lower in RPBE. With no Hubbard U, rev-vdW-DF2 forms NiO from its elements with a static energy of -1.50 eV, 40% less in size than r²SCAN+rVV10's -2.51, so it may miss an oxide. The precursor's carbon has no sink in the model's main runs, so any that stays shuts the face, and limits the growth by assumption. A lack of deposition by the precursor alone, or a window's upper end, is therefore no sign that it's stable. In the other limit, if its carbon can also become graphite with no barrier, which may be too easy, the precursor alone first goes on depositing at 75 °C in rev-vdW-DF2. Only bare C atoms and chains become graphite, so any other fragments can jam the face, and delay that by over 100 K. Near or below the simulated amounts of O*, DFT's layers rebuild the face or react, so their saturation is unsure, and a real face may go on reacting.", "rev-vdW-DF2": 348.0, "r²SCAN+rVV10": 348.0, "optB88-vdW": 348.0, "RPBE": 323.0}, {"member": "Ni(EtCp)2", "note": "No temperature can be given in RPBE. The precursor's carbon has no sink in the model's main runs, so any that stays shuts the face, and limits the growth by assumption. A lack of deposition by the precursor alone, or a window's upper end, is therefore no sign that it's stable. In the other limit, if its carbon can also become graphite with no barrier, which may be too easy, the precursor alone first goes on depositing at 350 °C in rev-vdW-DF2. Only bare C atoms and chains become graphite, so any other fragments can jam the face, and delay that by over 100 K.", "rev-vdW-DF2": 623.0, "r²SCAN+rVV10": 598.0, "optB88-vdW": 623.0}, {"member": "Ni(Me-amd)2", "note": "No temperature can be given in RPBE. The precursor's carbon has no sink in the model's main runs, so any that stays shuts the face, and limits the growth by assumption. A lack of deposition by the precursor alone, or a window's upper end, is therefore no sign that it's stable. In the other limit, if its carbon can also become graphite with no barrier, which may be too easy, the precursor alone first goes on depositing at 300 °C in rev-vdW-DF2. Only bare C atoms and chains become graphite, so any other fragments can jam the face, and delay that by over 100 K.", "rev-vdW-DF2": 573.0, "r²SCAN+rVV10": 573.0, "optB88-vdW": 573.0}, {"member": "Ni(acac)2", "note": "No temperature can be given in RPBE. With no Hubbard U, rev-vdW-DF2 forms NiO from its elements with a static energy of -1.50 eV, 40% less in size than r²SCAN+rVV10's -2.51, so it may miss an oxide. The precursor's carbon has no sink in the model's main runs, so any that stays shuts the face, and limits the growth by assumption. A lack of deposition by the precursor alone, or a window's upper end, is therefore no sign that it's stable. In the other limit, if its carbon can also become graphite with no barrier, which may be too easy, the precursor alone first goes on depositing at 225 °C in rev-vdW-DF2. Only bare C atoms and chains become graphite, so any other fragments can jam the face, and delay that by over 100 K.", "rev-vdW-DF2": 498.0, "r²SCAN+rVV10": 473.0, "optB88-vdW": 473.0}, {"member": "Ni(dmap)2", "note": "No temperature can be given in RPBE. With shared crowding, 448 K. With no Hubbard U, rev-vdW-DF2 forms NiO from its elements with a static energy of -1.50 eV, 40% less in size than r²SCAN+rVV10's -2.51, so it may miss an oxide. The precursor's carbon has no sink in the model's main runs, so any that stays shuts the face, and limits the growth by assumption. A lack of deposition by the precursor alone, or a window's upper end, is therefore no sign that it's stable. In the other limit, if its carbon can also become graphite with no barrier, which may be too easy, the precursor alone first goes on depositing at 150 °C in rev-vdW-DF2. Only bare C atoms and chains become graphite, so any other fragments can jam the face, and delay that by over 100 K.", "rev-vdW-DF2": 423.0, "r²SCAN+rVV10": 448.0, "optB88-vdW": 423.0}, {"member": "Ni(iPr-dad)2", "note": "No temperature can be given in RPBE. With shared crowding, 498 K. The precursor's carbon has no sink in the model's main runs, so any that stays shuts the face, and limits the growth by assumption. A lack of deposition by the precursor alone, or a window's upper end, is therefore no sign that it's stable. In the other limit, if its carbon can also become graphite with no barrier, which may be too easy, the precursor alone first goes on depositing at 200 °C in rev-vdW-DF2. Only bare C atoms and chains become graphite, so any other fragments can jam the face, and delay that by over 100 K.", "rev-vdW-DF2": 473.0, "r²SCAN+rVV10": 498.0, "optB88-vdW": 498.0}, {"member": "Ni(tmeda)Cl2", "note": "With shared crowding, 798 K. The precursor's carbon has no sink in the model's main runs, so any that stays shuts the face, and limits the growth by assumption. A lack of deposition by the precursor alone, or a window's upper end, is therefore no sign that it's stable. In the other limit, if its carbon can also become graphite with no barrier, which may be too easy, the precursor alone first goes on depositing at 500 °C in rev-vdW-DF2. Only bare C atoms and chains become graphite, so any other fragments can jam the face, and delay that by over 100 K. Each functional takes free Ni(tmeda)Cl2 at its own lowest spin, with 0 unpaired electrons in rev-vdW-DF2, but 2 in r²SCAN+rVV10 and 2 in RPBE. On the face they all began from rev-vdW-DF2's spin, so one that favours another may bind it too weakly, by up to several tenths of an eV.", "rev-vdW-DF2": 773.0, "r²SCAN+rVV10": 898.0, "optB88-vdW": 773.0, "RPBE": 598.0}, {"member": "NiCp(NO)", "note": "With shared crowding, 598 K. With no Hubbard U, rev-vdW-DF2 forms NiO from its elements with a static energy of -1.50 eV, 40% less in size than r²SCAN+rVV10's -2.51, so it may miss an oxide. The precursor's carbon has no sink in the model's main runs, so any that stays shuts the face, and limits the growth by assumption. A lack of deposition by the precursor alone, or a window's upper end, is therefore no sign that it's stable. In the other limit, if its carbon can also become graphite with no barrier, which may be too easy, the precursor alone first goes on depositing at 300 °C in rev-vdW-DF2. Only bare C atoms and chains become graphite, so any other fragments can jam the face, and delay that by over 100 K.", "rev-vdW-DF2": 573.0, "r²SCAN+rVV10": 548.0, "optB88-vdW": 598.0, "RPBE": 573.0}, {"member": "NiCp2", "note": "No temperature can be given in RPBE. With shared crowding, 573 K. The precursor's carbon has no sink in the model's main runs, so any that stays shuts the face, and limits the growth by assumption. A lack of deposition by the precursor alone, or a window's upper end, is therefore no sign that it's stable. In the other limit, if its carbon can also become graphite with no barrier, which may be too easy, the precursor alone first goes on depositing at 275 °C in rev-vdW-DF2. Only bare C atoms and chains become graphite, so any other fragments can jam the face, and delay that by over 100 K.", "rev-vdW-DF2": 548.0, "r²SCAN+rVV10": 523.0, "optB88-vdW": 548.0}], "agreement": {"all methods but RPBE": {"on_each_member's_sign": {"agree": 11, "disagree": 0}, "on_each_pair's_order": {"agree": 42, "disagree": 0, "too_close_to_tell": 13}}, "all methods": {"on_each_member's_sign": {"agree": 11, "disagree": 0}, "on_each_pair's_order": {"agree": 39, "disagree": 2, "too_close_to_tell": 14}}, "r²SCAN+rVV10 against rev-vdW-DF2": {"on_each_member's_sign": {"agree": 11, "disagree": 0}, "on_each_pair's_order": {"agree": 43, "disagree": 0, "too_close_to_tell": 12}, "mean_difference": 2.27, "mean_absolute_difference_as_percent_of_the_mean_size": 5.6, "mean_absolute_difference_in_changes_between_members_as_percent_of_their_mean_size": 35.6}, "optB88-vdW against rev-vdW-DF2": {"on_each_member's_sign": {"agree": 11, "disagree": 0}, "on_each_pair's_order": {"agree": 46, "disagree": 0, "too_close_to_tell": 9}, "mean_difference": 2.27, "mean_absolute_difference_as_percent_of_the_mean_size": 1.3, "mean_absolute_difference_in_changes_between_members_as_percent_of_their_mean_size": 9.6}, "RPBE against rev-vdW-DF2": {"on_each_member's_sign": {"agree": 4, "disagree": 0}, "on_each_pair's_order": {"agree": 3, "disagree": 2, "too_close_to_tell": 1}, "mean_difference": 56.2, "mean_absolute_difference_as_percent_of_the_mean_size": 29.5, "mean_absolute_difference_in_changes_between_members_as_percent_of_their_mean_size": 128.1}}}, {"quantity": "the width of the film's window of self-limited growth up to 400 °C, in K (25 for each temperature in it)", "methods_and_checks": ["Our own mean-field simulations of thermal ALD on one face of the film, every 25 °C from 50 to 650 °C, with rate constants from plane-wave DFT: rev-vdW-DF2's structures and vibrations, and each functional's single points. Doses are 10 Pa of the precursor for 2 s and 100 Pa of each co-reactant for 10 s. optB88-vdW is close kin to rev-vdW-DF2, and RPBE has no dispersion, which can give a molecule a false barrier to landing. The model has only the film's own surface and buries free carbon only where a quantity says so, so it can miss the decomposition that ends a real window. It assumes that by-products never return, so that an uphill cycle can run, that a dose of Si or B limits itself, and that just one layer of a compound film can react in a cycle, and mixes freely. It also assumes that H and a co-reactant's own species don't crowd the precursor's, though in DFT's layers they do. Many windows rest on that, so a note gives rev-vdW-DF2's value with shared crowding where it differs. Each cycle has its own list of steps, whose choice can change a carbon-bearing precursor's growth hundreds of times, and decide whether there is any. A full layer can jam, since a step's products need their whole size in it, which can give a false lack of growth. Growth can be very sensitive to those sizes: making one residue 7% smaller cut one cycle's a hundredfold, and giving fragments that differ only in H their own sizes, in place of one, moved some onsets by over 200 K, in several functionals alike. Growth counts as the film's where it's near its composition, the precursor doesn't go on depositing with its residues, and no one foreign solid stays favoured, with over one atom a nm² of its foreign elements on the face, through all the doses (in unlimited growth, the precursor's) of the last cycle, or of most of the last ones where they swing. One usually is after some dose, so a real film may be impure. Growth doesn't count as self-limited where a longer dose of the precursor, or of a co-reactant with Al or Zn, was found to raise the deposit steeply, to several layers. All four functionals put every checked deposition from a halide, a carbonyl or RuO4 too far uphill, by about half of its enthalpy's mean size, so a lack of growth, or etching, may be false even where they agree. This model missed our pass mark against published processes (70% of each outcome right, and temperatures within 50 K, better than guessing their median and 75% in order). So did an earlier version, whose cases guided its changes. It ran at its own doses, on flat faces, and is fitted to no case, but wasn't built blind to any. Growth counted, self-limited or not, at any temperature that the paper tried, unless one foreign solid stayed favoured. The figures are rev-vdW-DF2's. Its new cases are too few for a pass. Of 6 processes that grew the metal, it grew it in 3, but all of those are just old cases with one more dose. In 6 that grew an oxide or a nitride, it grew no metal, but nothing else either. For 7 precursors, its temperatures of decomposition were a mean 219 K from the published ones (42% of the absolute temperature; +162 K with its sign), or 120 K (23%; +40 K) if their carbon can become graphite, against 85 K for guessing their median. Many of the published ones are only upper bounds, and one is disputed. On the old cases, which are no test of the changes, it grew the metal in 19 of the 24 that did (RPBE in 4, and rev-vdW-DF2 in 2 if every adsorbate crowds every other), and wrongly in 3 of the 11 that didn't. It was off by 78 K (16%; +58 K) in 18 lowest reported temperatures of growth, against 47 K for guessing, and by 267 K (50%; +255 K) in 8 of decomposition, or 126 K (24%; +37 K) with graphite, against 86 K. Temperatures outside 50 to 650 °C count as those ends, and without graphite 9 of the 15 precursors didn't decompose below 650 °C. Most of the processes that grew the metal burn the ligands of Ru, Rh or Ir, and none confirms the model's growth from a chloride, or of a silicide or an aluminide. The model also missed our pass mark on published processes for Co, Cu, Ni, Pt, W and four nitrides, with no silicide or aluminide among them. They were listed beforehand, but the model was then changed after runs on closely related cycles, and a few weren't calculated. In rev-vdW-DF2 it grew the metal in 13 of 15 that did (7 if every adsorbate crowds every other, and 4 in RPBE), though two of those were only a Cu precursor's own decomposition. The count stayed at 13 until more of nitrogen's steps were added, which made it 14, but that came after these results had been seen, so the gain is no test. It grew the metal in just 2 of 12 more that had been set aside as poorer tests. It grew a conducting nitride in 2 of 10 that did, and only from 450 °C. Of 28 that gave an oxide, another nitride or nothing, it wrongly grew the conductor in 11 (4 with that crowding), and nothing in 14. With O₂ or O₃ as the only co-reactant, all 12 processes of Co, Cu, Ni and W really gave oxides, but it gave the metal in 7. It was off by a mean 122 K (23% of the absolute temperature; +89 K with its sign) in 11 lowest reported temperatures of growth, most of all on the nitrides, against 79 K for guessing their median. In 11 temperatures of decomposition, many only bounds and none on Cu or Ni, it was off by 264 K (51%; +264 K), or 135 K (26%; +84 K) with graphite, against 66 K. Those figures count as 650 °C the 2 that didn't grow below that, and the 7 that didn't decompose (1 with graphite)."], "members": [{"member": "Ni(CH2CHCH2)2", "note": "With shared crowding, 100 K. The precursor's own deposition leaves 75 K of rev-vdW-DF2's window if its carbon can also become graphite with no barrier. At 175 °C rev-vdW-DF2 favours solid C after Ni(CH2CHCH2)2, by 1.19 eV an atom; and NiO after O3, by 0.52 eV an atom. The model keeps such atoms on top, for another dose to remove, so a real film may be less pure, or that solid. With no Hubbard U, rev-vdW-DF2 forms NiO from its elements with a static energy of -1.50 eV, 40% less in size than r²SCAN+rVV10's -2.51, so it may miss an oxide. The precursor's carbon has no sink in the model's main runs, so any that stays shuts the face, and limits the growth by assumption. A lack of deposition by the precursor alone, or a window's upper end, is therefore no sign that it's stable. In the other limit, if its carbon can also become graphite with no barrier, which may be too easy, the precursor alone first goes on depositing at 150 °C in rev-vdW-DF2. Only bare C atoms and chains become graphite, so any other fragments can jam the face, and delay that by over 100 K. NiO leaves as fast as its vapour pressure in the model allows at 550 to 650 °C in RPBE. That rate is an upper bound, and the pressure can be several powers of ten off, so any etching, onset or end of growth there is unsure.", "rev-vdW-DF2": 175.0, "r²SCAN+rVV10": 225.0, "optB88-vdW": 125.0, "RPBE": 0.0}, {"member": "Ni(CH2CHCH2)Cp", "note": "With shared crowding, 150 K. The precursor's own deposition leaves 100 K of rev-vdW-DF2's window if its carbon can also become graphite with no barrier. At 300 °C rev-vdW-DF2 favours solid C after Ni(CH2CHCH2)Cp, by 0.96 eV an atom; and NiO after O3, by 0.45 eV an atom. The model keeps such atoms on top, for another dose to remove, so a real film may be less pure, or that solid. With no Hubbard U, rev-vdW-DF2 forms NiO from its elements with a static energy of -1.50 eV, 40% less in size than r²SCAN+rVV10's -2.51, so it may miss an oxide. The precursor's carbon has no sink in the model's main runs, so any that stays shuts the face, and limits the growth by assumption. A lack of deposition by the precursor alone, or a window's upper end, is therefore no sign that it's stable. In the other limit, if its carbon can also become graphite with no barrier, which may be too easy, the precursor alone first goes on depositing at 300 °C in rev-vdW-DF2. Only bare C atoms and chains become graphite, so any other fragments can jam the face, and delay that by over 100 K. NiO leaves as fast as its vapour pressure in the model allows at 550 to 650 °C in RPBE. That rate is an upper bound, and the pressure can be several powers of ten off, so any etching, onset or end of growth there is unsure.", "rev-vdW-DF2": 225.0, "r²SCAN+rVV10": 325.0, "optB88-vdW": 200.0, "RPBE": 0.0}, {"member": "Ni(CO)4", "note": "With shared crowding, 0 K. At 75 °C rev-vdW-DF2 favours solid NiO after O3, by 0.57 eV an atom. The model keeps such atoms on top, for another dose to remove, so a real film may be less pure, or that solid. With no Hubbard U, rev-vdW-DF2 forms NiO from its elements with a static energy of -1.50 eV, 40% less in size than r²SCAN+rVV10's -2.51, so it may miss an oxide. The precursor's carbon has no sink in the model's main runs, so any that stays shuts the face, and limits the growth by assumption. A lack of deposition by the precursor alone, or a window's upper end, is therefore no sign that it's stable. In the other limit, if its carbon can also become graphite with no barrier, which may be too easy, the precursor alone first goes on depositing at 75 °C in rev-vdW-DF2. Only bare C atoms and chains become graphite, so any other fragments can jam the face, and delay that by over 100 K. NiO leaves as fast as its vapour pressure in the model allows at 550 to 650 °C in RPBE. That rate is an upper bound, and the pressure can be several powers of ten off, so any etching, onset or end of growth there is unsure. Near or below the simulated amounts of O*, DFT's layers rebuild the face or react, so their saturation is unsure, and a real face may go on reacting.", "r²SCAN+rVV10": 0.0, "RPBE": 0.0}, {"member": "Ni(EtCp)2", "note": "With shared crowding, 175 K. The precursor's own deposition leaves 200 K of rev-vdW-DF2's window if its carbon can also become graphite with no barrier. At 275 °C rev-vdW-DF2 favours solid C after Ni(EtCp)2, by 1.00 eV an atom; and NiO after O3, by 0.46 eV an atom. The model keeps such atoms on top, for another dose to remove, so a real film may be less pure, or that solid. With no Hubbard U, rev-vdW-DF2 forms NiO from its elements with a static energy of -1.50 eV, 40% less in size than r²SCAN+rVV10's -2.51, so it may miss an oxide. The precursor's carbon has no sink in the model's main runs, so any that stays shuts the face, and limits the growth by assumption. A lack of deposition by the precursor alone, or a window's upper end, is therefore no sign that it's stable. In the other limit, if its carbon can also become graphite with no barrier, which may be too easy, the precursor alone first goes on depositing at 350 °C in rev-vdW-DF2. Only bare C atoms and chains become graphite, so any other fragments can jam the face, and delay that by over 100 K. NiO leaves as fast as its vapour pressure in the model allows at 550 to 650 °C in RPBE. That rate is an upper bound, and the pressure can be several powers of ten off, so any etching, onset or end of growth there is unsure. At 75 °C in optB88-vdW the cycles don't settle, but swing, and their mean is given. Such swings need the model's uniform layer, and may not be real.", "rev-vdW-DF2": 275.0, "r²SCAN+rVV10": 300.0, "optB88-vdW": 300.0, "RPBE": 0.0}, {"member": "Ni(Me-amd)2", "note": "With shared crowding, 150 K. The precursor's own deposition leaves 150 K of rev-vdW-DF2's window if its carbon can also become graphite with no barrier. At 275 °C rev-vdW-DF2 favours solid C after Ni(Me-amd)2, by 0.73 eV an atom; and NiO after O3, by 0.46 eV an atom. The model keeps such atoms on top, for another dose to remove, so a real film may be less pure, or that solid. With no Hubbard U, rev-vdW-DF2 forms NiO from its elements with a static energy of -1.50 eV, 40% less in size than r²SCAN+rVV10's -2.51, so it may miss an oxide. The precursor's carbon has no sink in the model's main runs, so any that stays shuts the face, and limits the growth by assumption. A lack of deposition by the precursor alone, or a window's upper end, is therefore no sign that it's stable. In the other limit, if its carbon can also become graphite with no barrier, which may be too easy, the precursor alone first goes on depositing at 300 °C in rev-vdW-DF2. Only bare C atoms and chains become graphite, so any other fragments can jam the face, and delay that by over 100 K. NiO leaves as fast as its vapour pressure in the model allows at 550 to 650 °C in RPBE. That rate is an upper bound, and the pressure can be several powers of ten off, so any etching, onset or end of growth there is unsure. At 100 and 150 °C in r²SCAN+rVV10 the cycles don't settle, but swing, and their mean is given. Such swings need the model's uniform layer, and may not be real.", "rev-vdW-DF2": 275.0, "r²SCAN+rVV10": 250.0, "optB88-vdW": 275.0, "RPBE": 0.0}, {"member": "Ni(acac)2", "note": "With shared crowding, 275 K. The precursor's own deposition leaves 125 K of rev-vdW-DF2's window if its carbon can also become graphite with no barrier. At 250 °C rev-vdW-DF2 favours solid C after Ni(acac)2, by 0.91 eV an atom; and NiO after O3, by 0.48 eV an atom. The model keeps such atoms on top, for another dose to remove, so a real film may be less pure, or that solid. With no Hubbard U, rev-vdW-DF2 forms NiO from its elements with a static energy of -1.50 eV, 40% less in size than r²SCAN+rVV10's -2.51, so it may miss an oxide. The precursor's carbon has no sink in the model's main runs, so any that stays shuts the face, and limits the growth by assumption. A lack of deposition by the precursor alone, or a window's upper end, is therefore no sign that it's stable. In the other limit, if its carbon can also become graphite with no barrier, which may be too easy, the precursor alone first goes on depositing at 225 °C in rev-vdW-DF2. Only bare C atoms and chains become graphite, so any other fragments can jam the face, and delay that by over 100 K. NiO leaves as fast as its vapour pressure in the model allows at 550 to 650 °C in RPBE. That rate is an upper bound, and the pressure can be several powers of ten off, so any etching, onset or end of growth there is unsure.", "rev-vdW-DF2": 325.0, "r²SCAN+rVV10": 300.0, "optB88-vdW": 300.0, "RPBE": 0.0}, {"member": "Ni(dmap)2", "note": "With shared crowding, 75 K. At 225 °C rev-vdW-DF2 favours solid C after Ni(dmap)2, by 0.92 eV an atom; and NiO after O3, by 0.49 eV an atom. The model keeps such atoms on top, for another dose to remove, so a real film may be less pure, or that solid. With no Hubbard U, rev-vdW-DF2 forms NiO from its elements with a static energy of -1.50 eV, 40% less in size than r²SCAN+rVV10's -2.51, so it may miss an oxide. The precursor's carbon has no sink in the model's main runs, so any that stays shuts the face, and limits the growth by assumption. A lack of deposition by the precursor alone, or a window's upper end, is therefore no sign that it's stable. In the other limit, if its carbon can also become graphite with no barrier, which may be too easy, the precursor alone first goes on depositing at 150 °C in rev-vdW-DF2. Only bare C atoms and chains become graphite, so any other fragments can jam the face, and delay that by over 100 K. NiO leaves as fast as its vapour pressure in the model allows at 550 to 650 °C in RPBE. That rate is an upper bound, and the pressure can be several powers of ten off, so any etching, onset or end of growth there is unsure.", "rev-vdW-DF2": 250.0, "r²SCAN+rVV10": 300.0, "optB88-vdW": 75.0, "RPBE": 0.0}, {"member": "Ni(iPr-dad)2", "note": "With shared crowding, 150 K. The precursor's own deposition leaves 0 K of rev-vdW-DF2's window if its carbon can also become graphite with no barrier. At 325 °C rev-vdW-DF2 favours solid C after Ni(iPr-dad)2, by 0.90 eV an atom; and NiO after O3, by 0.43 eV an atom. The model keeps such atoms on top, for another dose to remove, so a real film may be less pure, or that solid. With no Hubbard U, rev-vdW-DF2 forms NiO from its elements with a static energy of -1.50 eV, 40% less in size than r²SCAN+rVV10's -2.51, so it may miss an oxide. The precursor's carbon has no sink in the model's main runs, so any that stays shuts the face, and limits the growth by assumption. A lack of deposition by the precursor alone, or a window's upper end, is therefore no sign that it's stable. In the other limit, if its carbon can also become graphite with no barrier, which may be too easy, the precursor alone first goes on depositing at 200 °C in rev-vdW-DF2. Only bare C atoms and chains become graphite, so any other fragments can jam the face, and delay that by over 100 K. NiO leaves as fast as its vapour pressure in the model allows at 550 to 650 °C in RPBE. That rate is an upper bound, and the pressure can be several powers of ten off, so any etching, onset or end of growth there is unsure.", "rev-vdW-DF2": 200.0, "r²SCAN+rVV10": 200.0, "optB88-vdW": 175.0, "RPBE": 0.0}, {"member": "Ni(tmeda)Cl2", "note": "At 275 °C rev-vdW-DF2 favours solid NiO after O3, by 0.46 eV an atom. The model keeps such atoms on top, for another dose to remove, so a real film may be less pure, or that solid. With no Hubbard U, rev-vdW-DF2 forms NiO from its elements with a static energy of -1.50 eV, 40% less in size than r²SCAN+rVV10's -2.51, so it may miss an oxide. The precursor's carbon has no sink in the model's main runs, so any that stays shuts the face, and limits the growth by assumption. A lack of deposition by the precursor alone, or a window's upper end, is therefore no sign that it's stable. In the other limit, if its carbon can also become graphite with no barrier, which may be too easy, the precursor alone first goes on depositing at 500 °C in rev-vdW-DF2. Only bare C atoms and chains become graphite, so any other fragments can jam the face, and delay that by over 100 K. NiO leaves as fast as its vapour pressure in the model allows at 550 to 650 °C in RPBE. That rate is an upper bound, and the pressure can be several powers of ten off, so any etching, onset or end of growth there is unsure. Each functional takes free Ni(tmeda)Cl2 at its own lowest spin, with 0 unpaired electrons in rev-vdW-DF2, but 2 in r²SCAN+rVV10 and 2 in RPBE. On the face they all began from rev-vdW-DF2's spin, so one that favours another may bind it too weakly, by up to several tenths of an eV.", "rev-vdW-DF2": 275.0, "r²SCAN+rVV10": 225.0, "optB88-vdW": 275.0}, {"member": "NiCp(NO)", "note": "The precursor's own deposition leaves 125 K of rev-vdW-DF2's window if its carbon can also become graphite with no barrier. At 300 °C rev-vdW-DF2 favours solid C after NiCp(NO), by 1.03 eV an atom; and NiO after O3, by 0.45 eV an atom. The model keeps such atoms on top, for another dose to remove, so a real film may be less pure, or that solid. With no Hubbard U, rev-vdW-DF2 forms NiO from its elements with a static energy of -1.50 eV, 40% less in size than r²SCAN+rVV10's -2.51, so it may miss an oxide. The precursor's carbon has no sink in the model's main runs, so any that stays shuts the face, and limits the growth by assumption. A lack of deposition by the precursor alone, or a window's upper end, is therefore no sign that it's stable. In the other limit, if its carbon can also become graphite with no barrier, which may be too easy, the precursor alone first goes on depositing at 300 °C in rev-vdW-DF2. Only bare C atoms and chains become graphite, so any other fragments can jam the face, and delay that by over 100 K. NiO leaves as fast as its vapour pressure in the model allows at 550 to 650 °C in RPBE. That rate is an upper bound, and the pressure can be several powers of ten off, so any etching, onset or end of growth there is unsure.", "rev-vdW-DF2": 250.0, "r²SCAN+rVV10": 250.0, "optB88-vdW": 200.0, "RPBE": 200.0}, {"member": "NiCp2", "note": "With shared crowding, 175 K. The precursor's own deposition leaves 100 K of rev-vdW-DF2's window if its carbon can also become graphite with no barrier. At 300 °C rev-vdW-DF2 favours solid C after NiCp2, by 0.99 eV an atom; and NiO after O3, by 0.45 eV an atom. The model keeps such atoms on top, for another dose to remove, so a real film may be less pure, or that solid. With no Hubbard U, rev-vdW-DF2 forms NiO from its elements with a static energy of -1.50 eV, 40% less in size than r²SCAN+rVV10's -2.51, so it may miss an oxide. The precursor's carbon has no sink in the model's main runs, so any that stays shuts the face, and limits the growth by assumption. A lack of deposition by the precursor alone, or a window's upper end, is therefore no sign that it's stable. In the other limit, if its carbon can also become graphite with no barrier, which may be too easy, the precursor alone first goes on depositing at 275 °C in rev-vdW-DF2. Only bare C atoms and chains become graphite, so any other fragments can jam the face, and delay that by over 100 K. NiO leaves as fast as its vapour pressure in the model allows at 550 to 650 °C in RPBE. That rate is an upper bound, and the pressure can be several powers of ten off, so any etching, onset or end of growth there is unsure. At 100 °C in rev-vdW-DF2; 175 °C in r²SCAN+rVV10; 125 to 150 °C in optB88-vdW the cycles don't settle, but swing, and their mean is given. Such swings need the model's uniform layer, and may not be real.", "rev-vdW-DF2": 250.0, "r²SCAN+rVV10": 300.0, "optB88-vdW": 200.0, "RPBE": 0.0}]}]}